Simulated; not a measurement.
{"series": "Diffusion of Na along grain boundaries of Mo (bcc)", "what_changes": "the boundary", "about": "These values are gathered from the members' own records, and the series may have further members that aren't given here. A pair of members is compared in the methods that have both. The methods disagree on it if two put it in opposite orders, each by more than any stated margin, and it's otherwise too close to tell if one is within that margin. Signs are counted likewise. A percentage is null where the mean size is within the margin. Agreement between methods doesn't show that they're right.", "quantities": [{"quantity": "activation energy in the easiest direction, in eV", "methods_and_checks": ["r²SCAN forms and saddles in the DFT code, from a learned potential's search, with the other methods as single points on those structures, scaled to their own lattices. They're at 0 K, with one defect in a small periodic cell. Each activation energy counts from the lowest state in its own cell, so a boundary that binds the mover can have a higher one than the crystal and still carry more. H, B, C, N and O were made to travel only as interstitials. This sort missed its lab check, of activation energies in metals. Differences between guests in one metal were off by 0.41 eV, or 148% of their measured size. Differences between metals' self-diffusion were off by 0.50 eV, or 54% of their measured size. Most guests' measurements are of the triple product, which includes segregation, and were compared with the route's top over the guest in the perfect crystal. The median of three of our higher-energy boundaries stood for a polycrystal. Each was taken in its easiest direction, though a real polycrystal needs the harder ones too."], "members": [{"member": "Σ3 (112)[1-10] symmetric tilt boundary", "r²SCAN": 3.86, "PBEsol": 3.73, "RPBE": 3.47}, {"member": "Σ5 (310)[001] symmetric tilt boundary", "r²SCAN": 2.57, "PBEsol": 2.49, "RPBE": 2.37}, {"member": "Σ3 (111)[1-10] symmetric tilt boundary", "note": "For Na in place of Mo, with one Mo vacancy, at the boundary: its highest hop along [1-10] moves 5 atoms at once, by 7.5 Å in all, in a cell only 8.9 Å wide, so its barrier may depend on that width. ", "r²SCAN": 2.51, "PBEsol": 2.3, "RPBE": 2.35}, {"member": "Σ9 (114)[1-10] symmetric tilt boundary", "note": "For Na as an interstitial, or on a site beside an interstitial Mo atom, at the boundary: its highest hop along [1-10] moves 4 atoms at once, by 8.1 Å in all, in a cell only 8.9 Å wide, so its barrier may depend on that width.", "r²SCAN": 3.06, "PBEsol": 3.0, "RPBE": 3.02}, {"member": "Σ5 (210)[001] symmetric tilt boundary", "r²SCAN": 2.51, "PBEsol": 2.52, "RPBE": 2.46}], "agreement": {"margin": 0.05, "all methods": {"on_each_member's_sign": {"agree": 5, "disagree": 0}, "on_each_pair's_order": {"agree": 7, "disagree": 1, "too_close_to_tell": 2}}, "PBEsol against r²SCAN": {"on_each_member's_sign": {"agree": 5, "disagree": 0}, "on_each_pair's_order": {"agree": 8, "disagree": 0, "too_close_to_tell": 2}, "mean_difference": -0.094, "mean_absolute_difference_as_percent_of_the_mean_size": 3.4, "mean_absolute_difference_in_changes_between_members_as_percent_of_their_mean_size": 15.7}, "RPBE against r²SCAN": {"on_each_member's_sign": {"agree": 5, "disagree": 0}, "on_each_pair's_order": {"agree": 7, "disagree": 1, "too_close_to_tell": 2}, "mean_difference": -0.168, "mean_absolute_difference_as_percent_of_the_mean_size": 5.8, "mean_absolute_difference_in_changes_between_members_as_percent_of_their_mean_size": 26.2}}}, {"quantity": "segregation energy of the lowest state, in eV (negative where it's bound)", "methods_and_checks": ["r²SCAN forms and saddles in the DFT code, from a learned potential's search, with the other methods as single points on those structures, scaled to their own lattices. They're at 0 K, with one defect in a small periodic cell. Each activation energy counts from the lowest state in its own cell, so a boundary that binds the mover can have a higher one than the crystal and still carry more. H, B, C, N and O were made to travel only as interstitials. This sort missed its lab check, of activation energies in metals. Differences between guests in one metal were off by 0.41 eV, or 148% of their measured size. Differences between metals' self-diffusion were off by 0.50 eV, or 54% of their measured size. Most guests' measurements are of the triple product, which includes segregation, and were compared with the route's top over the guest in the perfect crystal. The median of three of our higher-energy boundaries stood for a polycrystal. Each was taken in its easiest direction, though a real polycrystal needs the harder ones too."], "members": [{"member": "Σ3 (112)[1-10] symmetric tilt boundary", "r²SCAN": -0.17, "PBEsol": -0.1, "RPBE": -0.13}, {"member": "Σ5 (310)[001] symmetric tilt boundary", "r²SCAN": -0.67, "PBEsol": -0.57, "RPBE": -0.62}, {"member": "Σ3 (111)[1-10] symmetric tilt boundary", "note": "For Na in place of Mo, with one Mo vacancy, at the boundary: its highest hop along [1-10] moves 5 atoms at once, by 7.5 Å in all, in a cell only 8.9 Å wide, so its barrier may depend on that width. ", "r²SCAN": -1.02, "PBEsol": -0.81, "RPBE": -0.92}, {"member": "Σ9 (114)[1-10] symmetric tilt boundary", "note": "For Na as an interstitial, or on a site beside an interstitial Mo atom, at the boundary: its highest hop along [1-10] moves 4 atoms at once, by 8.1 Å in all, in a cell only 8.9 Å wide, so its barrier may depend on that width.", "r²SCAN": -1.75, "PBEsol": -1.6, "RPBE": -1.66}, {"member": "Σ5 (210)[001] symmetric tilt boundary", "r²SCAN": -1.09, "PBEsol": -0.89, "RPBE": -1.01}], "agreement": {"margin": 0.05, "all methods": {"on_each_member's_sign": {"agree": 5, "disagree": 0}, "on_each_pair's_order": {"agree": 10, "disagree": 0}}, "PBEsol against r²SCAN": {"on_each_member's_sign": {"agree": 5, "disagree": 0}, "on_each_pair's_order": {"agree": 10, "disagree": 0}, "mean_difference": 0.146, "mean_absolute_difference_as_percent_of_the_mean_size": 15.5, "mean_absolute_difference_in_changes_between_members_as_percent_of_their_mean_size": 10.6}, "RPBE against r²SCAN": {"on_each_member's_sign": {"agree": 5, "disagree": 0}, "on_each_pair's_order": {"agree": 10, "disagree": 0}, "mean_difference": 0.072, "mean_absolute_difference_as_percent_of_the_mean_size": 7.7, "mean_absolute_difference_in_changes_between_members_as_percent_of_their_mean_size": 4.5}}}, {"quantity": "activation energy in the easiest direction less the perfect crystal's, in eV", "methods_and_checks": ["r²SCAN forms and saddles in the DFT code, from a learned potential's search, with the other methods as single points on those structures, scaled to their own lattices. They're at 0 K, with one defect in a small periodic cell. Each activation energy counts from the lowest state in its own cell, so a boundary that binds the mover can have a higher one than the crystal and still carry more. H, B, C, N and O were made to travel only as interstitials. This sort missed its lab check, of activation energies in metals. Differences between guests in one metal were off by 0.41 eV, or 148% of their measured size. Differences between metals' self-diffusion were off by 0.50 eV, or 54% of their measured size. Most guests' measurements are of the triple product, which includes segregation, and were compared with the route's top over the guest in the perfect crystal. The median of three of our higher-energy boundaries stood for a polycrystal. Each was taken in its easiest direction, though a real polycrystal needs the harder ones too."], "members": [{"member": "Σ3 (112)[1-10] symmetric tilt boundary", "r²SCAN": -0.29, "PBEsol": -0.29, "RPBE": -0.25}, {"member": "Σ5 (310)[001] symmetric tilt boundary", "r²SCAN": -1.58, "PBEsol": -1.52, "RPBE": -1.34}, {"member": "Σ3 (111)[1-10] symmetric tilt boundary", "note": "For Na in place of Mo, with one Mo vacancy, at the boundary: its highest hop along [1-10] moves 5 atoms at once, by 7.5 Å in all, in a cell only 8.9 Å wide, so its barrier may depend on that width. ", "r²SCAN": -1.64, "PBEsol": -1.72, "RPBE": -1.37}, {"member": "Σ9 (114)[1-10] symmetric tilt boundary", "note": "For Na as an interstitial, or on a site beside an interstitial Mo atom, at the boundary: its highest hop along [1-10] moves 4 atoms at once, by 8.1 Å in all, in a cell only 8.9 Å wide, so its barrier may depend on that width.", "r²SCAN": -1.09, "PBEsol": -1.01, "RPBE": -0.7}, {"member": "Σ5 (210)[001] symmetric tilt boundary", "r²SCAN": -1.64, "PBEsol": -1.5, "RPBE": -1.26}], "agreement": {"margin": 0.05, "all methods": {"on_each_member's_sign": {"agree": 5, "disagree": 0}, "on_each_pair's_order": {"agree": 7, "disagree": 1, "too_close_to_tell": 2}}, "PBEsol against r²SCAN": {"on_each_member's_sign": {"agree": 5, "disagree": 0}, "on_each_pair's_order": {"agree": 8, "disagree": 0, "too_close_to_tell": 2}, "mean_difference": 0.04, "mean_absolute_difference_as_percent_of_the_mean_size": 5.8, "mean_absolute_difference_in_changes_between_members_as_percent_of_their_mean_size": 16.0}, "RPBE against r²SCAN": {"on_each_member's_sign": {"agree": 5, "disagree": 0}, "on_each_pair's_order": {"agree": 7, "disagree": 1, "too_close_to_tell": 2}, "mean_difference": 0.264, "mean_absolute_difference_as_percent_of_the_mean_size": 21.2, "mean_absolute_difference_in_changes_between_members_as_percent_of_their_mean_size": 25.8}}}, {"quantity": "activation energy of that mover's dilute flux in the easiest direction less the perfect crystal's, in eV (with the segregation energy counted)", "methods_and_checks": ["r²SCAN forms and saddles in the DFT code, from a learned potential's search, with the other methods as single points on those structures, scaled to their own lattices. They're at 0 K, with one defect in a small periodic cell. Each activation energy counts from the lowest state in its own cell, so a boundary that binds the mover can have a higher one than the crystal and still carry more. H, B, C, N and O were made to travel only as interstitials. This sort missed its lab check, of activation energies in metals. Differences between guests in one metal were off by 0.41 eV, or 148% of their measured size. Differences between metals' self-diffusion were off by 0.50 eV, or 54% of their measured size. Most guests' measurements are of the triple product, which includes segregation, and were compared with the route's top over the guest in the perfect crystal. The median of three of our higher-energy boundaries stood for a polycrystal. Each was taken in its easiest direction, though a real polycrystal needs the harder ones too."], "members": [{"member": "Σ3 (112)[1-10] symmetric tilt boundary", "r²SCAN": -0.46, "PBEsol": -0.39, "RPBE": -0.38}, {"member": "Σ5 (310)[001] symmetric tilt boundary", "r²SCAN": -2.25, "PBEsol": -2.1, "RPBE": -1.96}, {"member": "Σ3 (111)[1-10] symmetric tilt boundary", "note": "For Na in place of Mo, with one Mo vacancy, at the boundary: its highest hop along [1-10] moves 5 atoms at once, by 7.5 Å in all, in a cell only 8.9 Å wide, so its barrier may depend on that width. ", "r²SCAN": -2.66, "PBEsol": -2.53, "RPBE": -2.28}, {"member": "Σ9 (114)[1-10] symmetric tilt boundary", "note": "For Na as an interstitial, or on a site beside an interstitial Mo atom, at the boundary: its highest hop along [1-10] moves 4 atoms at once, by 8.1 Å in all, in a cell only 8.9 Å wide, so its barrier may depend on that width.", "r²SCAN": -2.84, "PBEsol": -2.61, "RPBE": -2.36}, {"member": "Σ5 (210)[001] symmetric tilt boundary", "r²SCAN": -2.73, "PBEsol": -2.39, "RPBE": -2.27}], "agreement": {"margin": 0.05, "all methods": {"on_each_member's_sign": {"agree": 5, "disagree": 0}, "on_each_pair's_order": {"agree": 9, "disagree": 1}}, "PBEsol against r²SCAN": {"on_each_member's_sign": {"agree": 5, "disagree": 0}, "on_each_pair's_order": {"agree": 9, "disagree": 1}, "mean_difference": 0.184, "mean_absolute_difference_as_percent_of_the_mean_size": 8.4, "mean_absolute_difference_in_changes_between_members_as_percent_of_their_mean_size": 12.2}, "RPBE against r²SCAN": {"on_each_member's_sign": {"agree": 5, "disagree": 0}, "on_each_pair's_order": {"agree": 9, "disagree": 0, "too_close_to_tell": 1}, "mean_difference": 0.338, "mean_absolute_difference_as_percent_of_the_mean_size": 15.4, "mean_absolute_difference_in_changes_between_members_as_percent_of_their_mean_size": 18.5}}}]}